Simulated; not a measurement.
{"formula": "CmSbO4", "space_group": "P2_1/c", "property": "effective masses", "method": {"name": "r²SCAN without spin–orbit coupling or phonons, as the bare bands' conductivity masses, averaged over each edge's carriers at 300 K", "program": "The DFT code and BoltzTraP2 26.3.1"}, "notes": ["A carrier's mass is the harmonic mean over directions.", "The distance to the next band is the least at one k-point, among the states within 0.1 eV of the edge.", "The moments are held in their order, which a real crystal may have lost at 300 K. Another order, even of nearly the same energy, can halve or double a heavy mass.", "Values are capped at 50 mₑ. A heavier mass is only rough, and the interpolation's noise can make it far too light.", "In reality an actinide's 5f bands are much changed by spin–orbit coupling and by correlation, which are left out, so the figures for any edge that is made of them are only a rough guide.", "Coordinates of k are in the reciprocal axes of the conventional cell.", "The remaining notes are on the crystal's structure and ground state.", "Rough estimates, from structures that learned potentials relaxed, put some other structures of this formula higher, and DFT didn't calculate them.", "Nearly all the compounds of Cm from which the hull is built are copies of like elements' compounds, so a missing competing phase is likelier than usual.", "The gap in r²SCAN is typically 20 to 30% too narrow, by our tests.", "With spin–orbit coupling a gap in r²SCAN is usually too narrow, so it needn't be nearer the real one than the gap without.", "r²SCAN can choose the wrong magnetic order, or give one to a crystal that really has none."], "caution": "Some of these results are doubtful; see the notes after them.", "structure": {"cell": {"a": 7.692, "b": 5.486, "c": 7.631, "beta": 100.15}, "sites": [["Cm", "4e", 0.149, 0.2247, 0.3966], ["Sb", "4e", 0.3376, 0.7321, 0.1981], ["O", "4e", 0.1191, 0.5259, 0.1748], ["O", "4e", 0.1759, 0.0009, 0.1275], ["O", "4e", 0.3321, 0.6369, 0.9444], ["O", "4e", 0.4387, 0.0888, 0.7986]], "relaxed_in": "r²SCAN", "starting_structure": "a guess, made by putting other elements into another crystal's structure, with its cell estimated from like compounds, by learned potentials and a fit to DFT's volumes"}, "values": {"electron_mass_mₑ": 0.45, "electron_masses_by_direction_mₑ": {"along b": 0.41, "at 8° from the normal to the ab plane": 0.45, "at 8° from a": 0.51}, "electron_density_of_states_mass_mₑ": 0.44, "effective_density_of_conduction_states_at_300_K_per_cm3": 7.3e+18, "conduction_bottom_at": "Γ", "distance_to_the_next_conduction_band_of_its_spin_eV": 1.77, "hole_mass_mₑ": 19, "hole_masses_by_direction_mₑ": {"along b": 10, "at 8° from a": 24, "at 8° from the normal to the ab plane": "over 50"}, "hole_density_of_states_mass_mₑ": 17, "effective_density_of_valence_states_at_300_K_per_cm3": 1.8e+21, "valence_top_at": "zone-boundary point k = (0.5, 0, 0)", "distance_to_the_next_valence_band_of_its_spin_eV": 0.01}, "ground_state": {"method": "r²SCAN", "program": "dft", "energy_above_hull_meV_per_atom": 0, "magnetic_order": "antiferromagnetic"}, "notes_on_the_results": {"notes": ["Holes, whose edge lies at the zone-boundary point k = (0.5, 0, 0): 10.3 mₑ along b, 23.7 at 8° from a and 59 at 8° from the normal to the ab plane, with a harmonic mean of 19.2. Their density-of-states mass, with all bands and valleys, is 17.0 mₑ. At the edge's own wavevector, the next band of its spin lies 0.13 eV lower. Among the states within 0.1 eV of the edge, that vertical distance falls to about 0.01 eV.", "The gap of these bands, 1.86 eV, is well under HSE06's, 3.21, so their edges may be other states than the real ones, or have other shapes."], "on_the_method": {"known_error": "We have no test on magnets or on bands as narrow as its holes', whose masses depend strongly on the functional, and whose real carriers often hop as small polarons."}}, "run_times": {"this_property": ["r²SCAN single point with band energies, 6 runs (24 atoms, 120 k-points, spin-polarised): from 70 s (bands at 1 k-point) to 3.5 min (bands at 301 k-points) on 16 vCPUs (Intel Xeon), summing to 16 min.", "BoltzTraP2, band interpolation and Boltzmann transport (24 atoms, 14 bands, 574 irreducible k-points): 13 s on 4 vCPUs (AMD EPYC).", "Together these used 4.3 vCPU-hours."]}}